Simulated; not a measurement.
{"property": "nucleation of a metal on a surface: a small cluster, flat against heaped", "metal": "Au", "atoms": 2, "substrate": "monolayer WSe₂", "series": ["Au clusters on monolayer WSe₂, by the number of atoms", "Clusters of 2 atoms on monolayer WSe₂, by the metal", "Clusters of 2 Au atoms, by the substrate"], "slab": "It's one free-standing layer. Its cell has 48 atoms.", "method": "Plane-wave PAW DFT, with a dipole correction, a 2×2 k-mesh and 0.03 eV of Gaussian smearing, from which the energies are extrapolated to none. r²SCAN+rVV10 (cutoff 450 eV) chose the structures. PBEsol (420 eV) and rev-vdW-DF2 (420 eV) relaxed those again wherever they give a value, with no wider search. Each of these has its own lattice constant. HSE06+D3(BJ) (420 eV) gives single points on r²SCAN+rVV10's structures. In the DFT code each final energy had a search for lower electronic states with collinear spins, which doesn't try every magnetic order. There is no spin–orbit, zero-point or thermal term, and no vibrations were calculated. The free atom is in each method's lowest state, which needn't be the real atom's.", "search": "The learned potentials PET-MAD-S v1.6.0 and PET-OMat-S v1.0.0 (with D3) and a third one relaxed 382 random, grown and altered starts, and any that split or came within 4.3 Å of its periodic image was dropped. r²SCAN+rVV10 at 450 eV on a 1×1 k-mesh shifted off Γ began to relax 5 of their low structures, and went on with 5, of which 3 had the full settings. A potential also chose some of the relaxations' steps, but every structure here ends on DFT's own forces (at most 0.06 eV/Å, or 0.08 in the other relaxed methods).", "definitions": "A cluster is heaped if an atom sits on top of others, or stands over 1.2 Å above one and clearly further from the slab, so an upright one counts. Any other is called flat, and can be tilted, puckered or even three-dimensional. Either may be a saddle. One under which a bond of the slab has parted counts apart, as reacted. Reactions, alloying and defects weren't searched for. But for their difference, the energies are of the lower of flat and heaped, and a positive binding is a gain.", "known_errors": "This method missed our own marks against measurements. In r²SCAN+rVV10, dimers' binding on metals had a median error of 47% (0.09 eV; always guessing the measured median gives 34%), too strong in 6 of 14, with the right sign in 10 of 11 changes over 0.1 eV. Lone atoms' binding, nearly all on metals, had a median error of 26% (0.53 eV; always guessing the measured median gives 15%), too strong in 21 of 26, with the right sign in 48 of 62 changes over 0.1 eV. Whether the flat cluster of six is the lower gave the observed wetting in 50 of 59 pairs, and wrongly said 'wets' in 9 and 'does not wet' in 0, while guessing that metals alone are wetted gets 50. No nitride, silica or passivated face was among these. A search of twice the effort from another seed, on 25 random pairs of this sort, ended over 0.1 eV lower for 8 of 129 structures and as much higher for 1 (by at most 1.2 eV, or 11% of that one's binding against free atoms). It found 6 forms that the first hadn't, and missed 3. With a denser mesh (and a metal one layer thicker) or a wider sheet, the binding per atom of 12 clusters of four against free atoms moved by at most 0.09 eV (2%). Heaped less flat moved by at most 0.11 eV (10% of its mean size), but for one case whose new search missed the lowest heap, by 2.0 eV.", "energies_eV": {"heaped less flat, for the whole cluster (positive if flat is lower)": {"r²SCAN+rVV10": -0.35, "PBEsol": -0.31, "rev-vdW-DF2": -0.36, "HSE06+D3(BJ)": -0.22}, "binding per atom, against lone adatoms": {"r²SCAN+rVV10": 0.99, "PBEsol": 0.94, "rev-vdW-DF2": 0.93, "HSE06+D3(BJ)": 0.88}, "binding of the last atom, against a lone adatom": {"r²SCAN+rVV10": 1.98, "PBEsol": 1.88, "rev-vdW-DF2": 1.86, "HSE06+D3(BJ)": 1.77}, "energy per atom over the bulk metal": {"r²SCAN+rVV10": 1.88, "PBEsol": 1.78, "rev-vdW-DF2": 1.58}, "binding per atom, against free atoms": {"r²SCAN+rVV10": 1.94, "PBEsol": 1.95, "rev-vdW-DF2": 1.79, "HSE06+D3(BJ)": 1.83}}, "agreement_on_the_sign": {"heaped less flat, for the whole cluster (positive if flat is lower)": "all 4 methods agree", "binding per atom, against lone adatoms": "all 4 methods agree"}, "structures_in_r²SCAN+rVV10": {"surface_cell_ang": [[13.2, 0.0], [6.6, 11.43]], "flat": {"shape": "a line", "raised_atoms": 0, "distances_between_neighbours_ang": [2.54], "each_atom's_nearest_in_the_slab_ang": ["Se 2.82, Se 3.10, Se 3.10", "Se 2.71"], "heights_over_the_clean_slab's_highest_atom_but_H_ang": [2.3, 2.32], "largest_move_of_a_slab_atom_but_H_ang": 0.05, "bader_charge_e": -0.1, "atoms'_Hirshfeld_moments_muB": [0.0, 0.0], "moment_of_the_cell_muB": 0.0, "highest_filled_and_lowest_empty_level_on_the_mesh_from_the_vacuum_eV": [-5.59, -4.18], "binding_within_the_cluster_lifted_off_and_frozen_eV": 2.44, "binding_of_that_frozen_cluster_to_the_slab_eV": 1.09, "distance_to_its_periodic_image_ang": 11.1, "atoms_from_its_middle_ang": ["Au 0.00 1.27 -0.01", "Au 0.00 -1.27 0.01"], "nearest_slab_atoms_ang": ["Se 0.00 -2.73 -2.27", "Se 0.00 2.93 -2.28", "Se 1.69 0.11 -2.34", "Se -1.69 0.11 -2.34"]}, "heaped": {"shape": "a line", "raised_atoms": 1, "distances_between_neighbours_ang": [2.48], "each_atom's_nearest_in_the_slab_ang": ["Se 4.88", "Se 2.40"], "heights_over_the_clean_slab's_highest_atom_but_H_ang": [4.81, 2.33], "largest_move_of_a_slab_atom_but_H_ang": 0.07, "bader_charge_e": -0.2, "atoms'_Hirshfeld_moments_muB": [0.0, 0.0], "moment_of_the_cell_muB": 0.0, "highest_filled_and_lowest_empty_level_on_the_mesh_from_the_vacuum_eV": [-5.98, -3.95], "binding_within_the_cluster_lifted_off_and_frozen_eV": 2.47, "binding_of_that_frozen_cluster_to_the_slab_eV": 1.41, "distance_to_its_periodic_image_ang": 13.2, "atoms_from_its_middle_ang": ["Au 0.00 0.01 1.24", "Au 0.00 -0.01 -1.24"], "nearest_slab_atoms_ang": ["Se 0.00 -0.02 -3.64"]}}, "states_in_HSE06+D3(BJ)": {"flat": {"moment_of_the_cell_muB": 0.0, "highest_filled_and_lowest_empty_level_on_the_mesh_from_the_vacuum_eV": [-5.65, -3.86]}, "heaped": {"moment_of_the_cell_muB": 0.0, "highest_filled_and_lowest_empty_level_on_the_mesh_from_the_vacuum_eV": [-6.14, -3.72]}, "clean slab": {"band_edges_from_the_vacuum_on_a_3x3_mesh_through_Gamma_eV": [-5.48, -3.44]}, "D3's_part_of_heaped_less_flat_which_can_jump_with_coordination_eV": 0.38}, "lone_adatom": {"binding_against_the_free_atom_eV": {"r²SCAN+rVV10": 0.95, "PBEsol": 1.01, "rev-vdW-DF2": 0.86, "HSE06+D3(BJ)": 0.95}, "in_r²SCAN+rVV10": {"each_atom's_nearest_in_the_slab_ang": ["Se 2.61"], "heights_over_the_clean_slab's_highest_atom_but_H_ang": [2.17], "largest_move_of_a_slab_atom_but_H_ang": 0.02, "bader_charge_e": -0.11, "atoms'_Hirshfeld_moments_muB": [0.6], "moment_of_the_cell_muB": 1.0, "highest_filled_and_lowest_empty_level_on_the_mesh_from_the_vacuum_eV": [-5.12, -4.5]}}, "free_atom's_unpaired_electrons": {"r²SCAN+rVV10": 1.0, "PBEsol": 1.0, "rev-vdW-DF2": 1.0, "HSE06+D3(BJ)": 1.0}, "bulk_metal_cohesive_energy_eV": {"r²SCAN+rVV10": 3.82, "PBEsol": 3.73, "rev-vdW-DF2": 3.37}, "clean_slab_in_r²SCAN+rVV10": {"band_edges_from_the_vacuum_on_a_3x3_mesh_through_Gamma_eV": [-5.35, -3.64]}, "run_times": ["relaxations with a learned potential, and not DFT, 4 runs (49 to 50 atoms): 1 to 5 s each on one shared H100.", "search for a cluster's structures on the learned potential PET-MAD-S v1.6.0, 2 runs (49 to 50 atoms): 78 to 177 s each on 8 vCPUs (AMD EPYC).", "search for a cluster's structures on the learned potential PET-OMat-S v1.0.0, 2 runs (49 to 50 atoms): 49 to 214 s each on 8 vCPUs (AMD EPYC).", "r²SCAN+rVV10 points of a first look at a cluster, in the DFT code, 3 runs (49 to 50 atoms): 36 to 102 s each on 8 vCPUs (AMD EPYC).", "r²SCAN+rVV10 points of a first look at a cluster (first steps chosen on PET-MAD-S v1.6.0, corrected to them), in the DFT code, 4 runs (49 to 50 atoms): 81 to 346 s each on 8 vCPUs (AMD EPYC, Intel Xeon).", "r²SCAN+rVV10 points of a first look at a cluster (first steps chosen on PET-OMat-S v1.0.0, corrected to them), in the DFT code, 6 runs (49 to 50 atoms): 88 to 512 s each on 8 vCPUs (AMD EPYC, Intel Xeon).", "r²SCAN+rVV10 points that relax a cluster (first steps chosen on PET-OMat-S v1.0.0, corrected to them), in the DFT code (50 atoms): 103 s on 8 vCPUs (AMD EPYC).", "r²SCAN+rVV10 points that relax a cluster (first steps chosen on PET-MAD-S v1.6.0, corrected to them), in the DFT code (50 atoms): 163 s on 8 vCPUs (AMD EPYC).", "r²SCAN+rVV10 points that relax a cluster, with the search for lower states, in the DFT code, 2 runs (50 atoms): 908 to 1,005 s each on 16 vCPUs (Intel Xeon).", "r²SCAN+rVV10 points that relax a cluster, with the search for lower states (first steps chosen on PET-OMat-S v1.0.0, corrected to them), in the DFT code, 2 runs (49 to 50 atoms): 202 to 884 s each on 16 vCPUs (AMD EPYC, Intel Xeon).", "PBEsol points that relax a cluster, with the search for lower states, in the DFT code, 2 runs (50 atoms): 62 to 89 s each on 16 vCPUs (AMD EPYC).", "rev-vdW-DF2 points that relax a cluster, with the search for lower states, in the DFT code, 2 runs (50 atoms): 122 to 175 s each on 16 vCPUs (Intel Xeon).", "HSE06+D3(BJ) single point of a cluster on its slab, with the search for lower states, in the DFT code, 3 runs (49 to 50 atoms): 1,048 to 2,329 s each on 32 vCPUs (AMD EPYC, AMD EPYC 9755, Intel Xeon).", "r²SCAN+rVV10 single points of a cluster lifted off its slab, with the search for lower states, in the DFT code, 2 runs (2 atoms): 38 to 48 s each on 8 vCPUs (AMD EPYC, AMD EPYC 9755).", "r²SCAN+rVV10 scan of a sheet's lattice constant in the DFT code (3 atoms): 15 s on 8 vCPUs (AMD EPYC).", "r²SCAN+rVV10 relaxation of a clean slab (48 atoms): 223 s on 16 vCPUs (AMD EPYC).", "test of whether clusters break a slab's bonds, on the learned potential PET-MAD-S v1.6.0 (52 atoms): 93 s on 4 vCPUs (AMD EPYC).", "test of whether clusters break a slab's bonds, on the learned potential PET-OMat-S v1.0.0 (52 atoms): 97 s on 4 vCPUs (AMD EPYC).", "drawing of a cluster's random starts, 14 runs (49 to 54 atoms): 2 to 3 s each on 4 vCPUs (AMD EPYC).", "r²SCAN+rVV10 points that relax a cluster, with the search for lower states (first steps chosen on PET-MAD-S v1.6.0, corrected to them), in the DFT code (49 atoms): 202 s on 16 vCPUs (AMD EPYC).", "PBEsol scan of a sheet's lattice constant in the DFT code (3 atoms): 18 s on 8 vCPUs (AMD EPYC).", "PBEsol relaxation of a clean slab, 2 runs (48 atoms): 10 to 51 s each on 16 vCPUs (AMD EPYC).", "PBEsol points that relax a cluster, with the search for lower states (first steps chosen on PET-MAD-S v1.6.0, corrected to them), in the DFT code (49 atoms): 428 s on 16 vCPUs (Intel Xeon).", "rev-vdW-DF2 scan of a sheet's lattice constant in the DFT code (3 atoms): 22 s on 8 vCPUs (AMD EPYC).", "rev-vdW-DF2 relaxation of a clean slab, 2 runs (48 atoms): 14 to 85 s each on 16 vCPUs (AMD EPYC).", "rev-vdW-DF2 points that relax a cluster, with the search for lower states (first steps chosen on PET-MAD-S v1.6.0, corrected to them), in the DFT code (49 atoms): 135 s on 16 vCPUs (AMD EPYC).", "r²SCAN+rVV10 single point of a clean slab, with the search for lower states, in the DFT code (48 atoms): 201 s on 16 vCPUs (AMD EPYC).", "r²SCAN+rVV10 states of a free atom in the DFT code (1 atoms): 21 s on 8 vCPUs (AMD EPYC).", "r²SCAN+rVV10 relaxation of a bulk metal in the DFT code (1 atoms): 8 s on 8 vCPUs (AMD EPYC).", "r²SCAN+rVV10 single point of a clean slab, for its band edges, in the DFT code (48 atoms): 7 s on one H200.", "PBEsol single point of a clean slab, with the search for lower states, in the DFT code (48 atoms): 54 s on 16 vCPUs (AMD EPYC).", "PBEsol states of a free atom in the DFT code (1 atoms): 10 s on 8 vCPUs (AMD EPYC).", "PBEsol relaxation of a bulk metal in the DFT code (1 atoms): 7 s on 8 vCPUs (AMD EPYC).", "rev-vdW-DF2 single point of a clean slab, with the search for lower states, in the DFT code (48 atoms): 63 s on 16 vCPUs (AMD EPYC).", "rev-vdW-DF2 states of a free atom in the DFT code (1 atoms): 17 s on 8 vCPUs (AMD EPYC).", "rev-vdW-DF2 relaxation of a bulk metal in the DFT code (1 atoms): 7 s on 8 vCPUs (AMD EPYC).", "HSE06+D3(BJ) single point of a clean slab, with the search for lower states, in the DFT code (48 atoms): 40 s on one H200.", "HSE06+D3(BJ) states of a free atom in the DFT code (1 atoms): 19 s on 8 vCPUs (AMD EPYC).", "HSE06+D3(BJ) single point of a clean slab, for its band edges, in the DFT code (48 atoms): 12 s on one H200."]}